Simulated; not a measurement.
{"formula": "Sc5Al2Te2", "space_group": "Cmce", "property": "Bader charges", "method": {"name": "r²SCAN, with Bader's analysis of the density", "program": "our DFT code", "known_error": "In our tests on over 100 crystals, our DFT code's and VASP's mean charges of an element differed by 0.01 e in the median, and by about 0.3 e at most, in perchlorates, where our DFT code's match a calculation with all the electrons."}, "notes": ["Sites are numbered by element in the order of the structure's list, and are given only where an element's atoms differ by 0.05 e or more.", "A Bader charge is not an oxidation state: in a salt it's usually smaller, and in an alloy it also counts how the atoms share the space.", "Our own script averages the atoms' charges, and gives any maximum of the density on a bond between two like atoms of a non-metal or metalloid to those atoms.", "Electrons between the atoms, as in an electride, count as an atom's unless the density has a maximum there.", "The values leave out spin–orbit coupling.", "The remaining notes are on the crystal's structure and ground state.", "r²SCAN can give a metal moments that are too large, or that the real one lacks, and can choose the wrong order."], "structure": {"cell": {"a": 14.62, "b": 7.487, "c": 7.497}, "sites": [["Sc", "4a", 0, 0, 0], ["Sc", "16g", 0.1276, 0.1666, 0.3321], ["Al", "8f", 0, 0.1279, 0.6255], ["Te", "8d", 0.2054, 0, 0]], "relaxed_in": "r²SCAN", "starting_structure": "a guess, made by putting other elements into another crystal's structure, and relaxing or resizing it with learned potentials"}, "values": {"mean_charges_e": {"Sc": 1.38, "Al": -1.91, "Te": -1.55}, "charges_of_unlike_sites_e": {"Sc1": 1.34, "Sc2": 1.4}, "mean_basin_volumes_Å3": {"Sc": 13.3, "Al": 30.9, "Te": 38.4}}, "ground_state": {"method": "r²SCAN", "program": "our DFT code", "energy_above_hull_meV_per_atom": 0, "magnetic_order": "ferromagnetic"}, "run_times": {"this_property": ["Our DFT code, r²SCAN single point with Bader charges (18 atoms, 288 k-points, spin-polarised): 96 s on 16 vCPUs (AMD EPYC)."]}}